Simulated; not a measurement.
{"material": "amorphous Si₈₅Mg₁₅ oxynitride with 19% N", "family": "silicate, aluminate and oxynitride glasses", "design": {"Al": 0, "Mg": 15, "Sr": 0, "La": 0, "Y": 0, "Sc": 0, "Ta": 0, "Ti": 0, "nitrogen": 19}, "nominal_atomic_percent": {"Si": 31.6, "Mg": 5.58, "O": 50.88, "N": 11.94}, "method": "One small cell of this glass, which a learned potential quenched from the melt. r²SCAN in the DFT code relaxed the atoms without spin, in a cell whose volume the potential had set, and HSE06 was run on the result. A gap lies between a cell's highest filled and lowest empty levels at Γ, so tail and defect states count. The formation energy is from the elements' crystals and O₂ and N₂ molecules, with no correction. The quench is many orders of magnitude faster than any real melt's, and the glass has no hydrogen or pores, so a deposited film may be denser or lighter. This composition may crystallise, unmix or lose nitrogen when it is really melted.", "check_against_measurements": "None of these values has been checked against measurements.", "atoms_in_the_cell": {"Mg": 5, "N": 10, "O": 42, "Si": 26}, "shows_crystalline_order": false, "formation_energy_ev_per_atom": -2.479, "r2scan_gap_ev": 4.131, "hse06_gap_ev": 5.074, "relaxation": {"converged": true, "steps": 7, "energy_change_ev": -0.112, "largest_force_left_ev_per_angstrom": 0.018}, "structure_from_the_learned_potential": {"cubic_cell_side_angstrom": 10.335, "positions_angstrom": {"Mg": [[9.948, 0.722, 6.718], [7.009, 8.629, 0.209], [6.183, 1.323, 0.205], [9.419, 8.123, 7.28], [4.418, 3.289, 8.261]], "N": [[7.155, 6.79, 1.163], [6.173, 7.778, 5.848], [3.817, 9.488, 5.31], [7.397, 8.873, 8.385], [5.082, 5.124, 2.621], [8.079, 0.737, 10.098], [7.297, 2.63, 4.286], [9.637, 3.234, 0.572], [7.58, 4.24, 2.114], [2.741, 6.014, 1.631]], "O": [[5.729, 9.977, 0.935], [4.749, 3.105, 4.181], [6.128, 0.082, 6.519], [9.7, 9.235, 5.654], [9.195, 8.273, 0.603], [8.23, 1.605, 2.108], [9.62, 1.18, 4.656], [4.668, 8.925, 7.848], [3.665, 0.22, 2.773], [0.773, 5.015, 5.892], [3.295, 0.94, 7.29], [9.843, 9.876, 8.261], [9.553, 9.289, 2.937], [2.474, 7.274, 9.552], [9.704, 5.806, 1.99], [5.646, 1.748, 8.76], [7.293, 6.362, 3.829], [6.194, 4.958, 5.643], [3.026, 3.601, 6.63], [1.394, 4.552, 10.141], [3.851, 8.368, 1.288], [9.281, 5.791, 9.915], [5.671, 2.416, 1.883], [8.052, 1.26, 7.513], [0.417, 6.865, 7.808], [2.853, 5.138, 4.401], [2.711, 1.62, 4.84], [2.84, 6.201, 7.025], [0.06, 0.46, 1.015], [2.173, 8.792, 7.434], [0.921, 2.036, 6.823], [5.65, 9.024, 3.334], [5.816, 2.721, 6.58], [4.024, 7.248, 3.955], [3.147, 3.423, 1.828], [9.843, 3.492, 3.386], [9.865, 4.216, 8.152], [3.932, 4.261, 9.821], [1.297, 8.429, 1.347], [8.533, 6.113, 6.329], [9.022, 3.572, 5.914], [1.387, 9.935, 4.019]], "Si": [[8.357, 10.308, 8.664], [7.086, 6.321, 5.437], [7.155, 2.685, 2.598], [10.165, 4.414, 9.726], [4.711, 9.494, 2.066], [2.552, 7.521, 0.828], [3.472, 9.643, 6.991], [4.967, 8.361, 4.662], [2.411, 2.033, 6.384], [9.17, 1.536, 0.737], [2.381, 5.036, 5.962], [8.81, 6.66, 0.857], [6.179, 8.903, 7.209], [10.247, 9.227, 1.457], [2.902, 0.132, 4.217], [10.124, 9.941, 4.295], [3.614, 5.924, 3.148], [6.714, 5.72, 2.392], [9.01, 2.715, 4.567], [9.291, 4.21, 2.022], [4.573, 3.473, 2.594], [1.953, 7.253, 7.989], [9.692, 4.864, 6.665], [2.832, 4.566, 0.603], [6.414, 1.428, 7.37], [6.039, 3.416, 5.125]]}}, "structure_relaxed_by_dft": {"cubic_cell_side_angstrom": 10.335, "positions_angstrom": {"Mg": [[9.875, 0.771, 6.716], [7.04, 8.677, 0.229], [6.143, 1.325, 0.187], [9.455, 8.194, 7.332], [4.369, 3.293, 8.265]], "N": [[7.176, 6.831, 1.173], [6.181, 7.768, 5.857], [3.835, 9.466, 5.32], [7.428, 8.892, 8.377], [5.081, 5.135, 2.618], [8.052, 0.738, 10.118], [7.292, 2.648, 4.271], [9.634, 3.242, 0.566], [7.582, 4.262, 2.087], [2.721, 6.013, 1.641]], "O": [[5.721, 9.993, 0.95], [4.744, 3.088, 4.16], [6.119, 0.084, 6.513], [9.653, 9.271, 5.681], [9.249, 8.266, 0.609], [8.236, 1.637, 2.111], [9.624, 1.184, 4.634], [4.691, 8.92, 7.87], [3.629, 0.137, 2.759], [0.756, 5.003, 5.891], [3.295, 0.926, 7.278], [9.863, 9.946, 8.285], [9.587, 9.283, 2.937], [2.48, 7.253, 9.556], [9.72, 5.8, 1.986], [5.611, 1.757, 8.743], [7.272, 6.367, 3.826], [6.163, 4.958, 5.622], [3.013, 3.575, 6.63], [1.391, 4.56, 10.117], [3.923, 8.302, 1.266], [9.26, 5.797, 9.907], [5.67, 2.448, 1.871], [8.021, 1.263, 7.54], [0.414, 6.9, 7.83], [2.868, 5.129, 4.419], [2.737, 1.596, 4.825], [2.823, 6.178, 7.036], [0.059, 0.469, 1.006], [2.189, 8.78, 7.43], [0.925, 1.999, 6.785], [5.667, 9.001, 3.332], [5.794, 2.715, 6.562], [4.03, 7.25, 3.949], [3.133, 3.435, 1.838], [9.831, 3.502, 3.38], [9.865, 4.202, 8.145], [3.934, 4.263, 9.837], [1.36, 8.479, 1.351], [8.516, 6.065, 6.315], [9.017, 3.519, 5.915], [1.394, 9.894, 4.109]], "Si": [[8.369, 10.328, 8.676], [7.083, 6.305, 5.427], [7.15, 2.715, 2.584], [10.155, 4.435, 9.719], [4.721, 9.456, 2.069], [2.574, 7.523, 0.824], [3.496, 9.629, 7.009], [4.985, 8.351, 4.665], [2.413, 2.003, 6.36], [9.169, 1.543, 0.736], [2.369, 5.024, 5.971], [8.821, 6.666, 0.871], [6.201, 8.91, 7.214], [10.283, 9.239, 1.456], [2.911, 0.102, 4.222], [10.123, 9.929, 4.316], [3.613, 5.923, 3.157], [6.71, 5.741, 2.376], [9.011, 2.7, 4.538], [9.292, 4.218, 2.015], [4.564, 3.493, 2.583], [1.948, 7.252, 7.994], [9.674, 4.823, 6.655], [2.815, 4.577, 0.6], [6.395, 1.431, 7.362], [6.023, 3.416, 5.115]]}}, "run_times": ["a learned potential's quench at 7 K/ps in LAMMPS, 4 melts to a run, 4 runs (401 to 403 atoms): 2,702 to 4,484 s each on 4 vCPUs (AMD EPYC).", "a learned potential's quench of 6 small cells in LAMMPS (81 atoms): 214 s on 4 vCPUs (AMD EPYC).", "r²SCAN relaxation, 6 runs (81 to 83 atoms): 24 to 43 s each on 16 vCPUs (Intel Xeon).", "r²SCAN single point, 6 runs (81 to 83 atoms): 7 to 12 s each on 16 vCPUs (Intel Xeon).", "HSE06 single point, 6 runs (81 to 83 atoms): 19 to 23 s each on 16 vCPUs (Intel Xeon)."]}